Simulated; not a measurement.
{"subject": "a clean grain boundary", "material": "IrAl (CsCl type)", "boundary": "Σ3 (55-1)/(117)[1-10] asymmetric tilt boundary", "method": "Plane-wave PAW DFT in our DFT code, at 0 K, without vibrations or spin–orbit coupling. The cell is a periodic bicrystal of 244 atoms, with two equivalent boundaries about 13 Å apart. r²SCAN relaxed its atoms (to 0.01 eV/Å, from a shaken start in place of the program's test for saddles) and its third vector, with the other two held at r²SCAN's bulk lattice. The boundary's energy is the bicrystal's excess over the perfect crystal, on the same k-points in the plane. The work of separation is the energy to part one boundary into two faces in the same repeat, so it has no plastic work and no larger reconstruction. The faces are as the cut leaves them, and may keep part of the boundary. r²SCAN relaxed the faces on a coarser mesh, and their energy is on the bicrystal's. The values in PBEsol and RPBE are single points on r²SCAN's structures, scaled evenly to each method's own bulk volume. The bicrystal's mesh has 26 k-points, a Gaussian smearing of 0.15 eV is extrapolated to none, and the smooth cutoff's middle is 570 eV in r²SCAN, 450 eV in PBEsol and 450 eV in RPBE. The search for lower electronic states was on for these energies.", "search": "Potentials only proposed the structures. 2,656 trials, many with annealing, varied the grains' slide and the boundary's number of atoms, in repeats of up to 2 coincidence cells, at the crystal's own composition. Most ran on the learned potential NEP89, and the learned potential PET-MAD ranked the best. The first two searches, which were independent, ended on the same energy. r²SCAN relaxed 5 candidates, and this is the lowest that ended soundly, or the simplest within 0.003 J/m² plus 0.7% of it. The cut is the weakest that the potential found among 150 flat and wavy ones, with the two weakest compared in r²SCAN.", "lab_check": "Our energies of conducting compounds' boundaries have no lab check, as we found no usable measurement.", "our_tests": "These are of samples from all our crystals. Of 62 boundaries searched again, about three times as long and from other seeds, 4 fell by 3 to 5% in energy and no other by over 1%. In 30, grains 1.7 times as thick changed the energy by 1.3% on average (at most 6.5%), and the excess volume by 0.03 Å (10% of its mean). Relaxing 13 again, with no symmetry and the program's own tolerances and test for saddles, left 12 within 0.5%, while one grain of the other transformed. On six, VASP's r²SCAN was within 3% of our DFT code's in the work of separation, and in the energy within 4%, or 0.003 J/m² for a twin of 0.02.", "doubts": ["Its work of separation is an upper bound, as a larger repeat or a further search may find a weaker cut.", "Some of these results are doubtful; see the notes after them."], "geometry": {"disorientation_deg": 60.0, "lower_grain's_directions": {"x": "[1-10]", "y": "[-1 -1 -10]"}, "r²SCAN_lattice_constants_A": [2.994, 2.994, 2.994], "in_series": ["the misorientation of the (111) twin, on other planes through [1-10], at 43.3° (the plane's inclination to (111))"]}, "boundary_energy_J_m2": {"r²SCAN": 1.277, "PBEsol": 1.252, "RPBE": 1.08}, "work_of_separation_J_m2": {"r²SCAN": 3.76, "PBEsol": 3.94, "RPBE": 3.12}, "agreement": "The methods agree on the sign of the boundary's energy, and span 15% of r²SCAN's value. The methods agree on the sign of the work of separation, and span 22% of r²SCAN's value.", "r²SCAN_plain_faces": {"about": "r²SCAN relaxed the perfect crystal's slab, 14 Å thick or more and in its smallest repeat, at the flat cut on this plane that the potential found weakest. Where the grains' planes differ, it's the mean of their two slabs. The work to those faces is the work of that cleaving less the boundary's energy.", "work_of_cleaving_the_perfect_crystal_J_m2": 5.07, "work_of_separation_to_those_faces_J_m2": 3.8}, "r²SCAN_form": {"about": "A bond joins unlike atoms within 3.24 Å, so any between like atoms go uncounted. An atom is disturbed if its nearest shells, of twelve or more atoms, lie, as a root mean square, over a tenth of the shortest bond from their places in either grain. A hole's radius is the distance from its middle to the nearest nucleus. Counts are for one boundary.", "excess_volume_A3_per_A2": 0.45, "repeat_in_coincidence_cells": 2, "repeat's_area_A2": 128.0, "the_boundary's_plane_is": "no mirror or glide plane", "disturbed_atoms_per_nm2": 39.8, "net_bonds_missing_per_nm2": 20.3, "bonds_cut_in_separation_per_nm2": 21.9, "shortest_distances_A": {"bicrystal": {"Al–Al": 2.67, "Al–Ir": 2.47, "Ir–Ir": 2.7}, "bulk": {"Al–Al": 2.99, "Al–Ir": 2.59, "Ir–Ir": 2.99}}, "roomiest_hole's_radius_A": {"bicrystal": 2.14, "bulk": 1.67}}, "r²SCAN_sites": {"about": "The 12 most disturbed of the boundary's unlike sites, and then the bulk's.", "columns": ["element", "height_over_the_boundary_A", "in_each_repeat", "bonds", "shortest_bond_A", "mean_bond_A", "voronoi_volume_A3", "bader_charge_e"], "rows": [["Ir", -0.23, 1, 7, 2.5, 2.53, 13.7, -3.32], ["Ir", -0.25, 1, 7, 2.5, 2.56, 13.9, -2.89], ["Al", 0.36, 1, 6, 2.51, 2.54, 14.2, 2.19], ["Al", 0.37, 1, 6, 2.52, 2.55, 14.3, 2.2], ["Al", -0.78, 1, 8, 2.49, 2.62, 14.1, 2.26], ["Ir", 1.0, 1, 6, 2.47, 2.51, 13.9, -2.48], ["Ir", 1.0, 1, 6, 2.47, 2.51, 13.8, -2.44], ["Ir", 0.67, 1, 6, 2.5, 2.55, 14.6, -2.2], ["Al", -0.45, 1, 5, 2.49, 2.61, 15.1, 2.1], ["Ir", -0.69, 1, 6, 2.49, 2.54, 14.6, -2.36], ["Ir", 0.14, 1, 6, 2.52, 2.67, 15.2, -1.61], ["Al", -0.84, 1, 7, 2.48, 2.58, 13.8, 2.25], ["Ir", "bulk", null, 8, 2.59, 2.59, 13.4, -2.33], ["Al", "bulk", null, 8, 2.59, 2.59, 13.4, 2.33]]}, "r²SCAN_other_forms": [{"repeat_in_coincidence_cells": 2, "boundary_energy_J_m2": 1.31, "excess_volume_A3_per_A2": 0.45}, {"repeat_in_coincidence_cells": 1, "boundary_energy_J_m2": 1.324, "excess_volume_A3_per_A2": 0.48}], "r²SCAN_structure": {"about": "The relaxed bicrystal, in Cartesian Å. One boundary lies at z = 13.24, and the other at about 0.", "cell": [[8.467, 0.0, 0.0], [-2.117, 15.117, 0.0], [-0.089, -1.431, 26.47]], "atoms": ["Ir 5.19 8.41 0.24", "Al -1.05 9.85 0.33", "Al 3.17 9.91 0.39", "Al 3.20 13.04 0.54", "Ir 5.31 11.42 0.55", "Al -1.06 13.03 0.57", "Ir 1.07 11.56 0.60", "Ir 5.30 14.35 1.00", "Ir 1.07 14.38 1.01", "Al 1.07 0.75 1.02", "Al 5.30 0.76 1.02", "Ir 7.41 2.18 1.42", "Ir 3.18 2.21 1.42", "Al 5.30 3.68 1.56", "Al 1.05 3.67 1.57", "Ir 7.42 5.17 1.80", "Ir 3.17 5.16 1.83", "Al 1.00 6.74 1.89", "Al 5.29 6.65 2.01", "Ir -1.08 8.13 2.21", "Al 1.04 9.61 2.24", "Ir 3.13 8.16 2.28", "Al 5.28 9.67 2.41", "Ir -1.05 11.13 2.63", "Ir 3.16 11.15 2.65", "Al 5.29 12.58 2.79", "Al 1.05 12.62 2.84", "Ir 3.18 14.10 3.07", "Ir -1.06 14.09 3.07", "Al 3.18 0.47 3.23", "Al 7.41 0.46 3.23", "Ir 1.06 1.93 3.50", "Ir 5.30 1.94 3.50", "Al 7.41 3.43 3.65", "Al 3.17 3.41 3.67", "Ir 1.06 4.90 3.90", "Ir 5.29 4.89 3.92", "Al 7.41 6.36 4.05", "Al 3.17 6.36 4.07", "Ir 1.05 7.86 4.30", "Ir 5.29 7.86 4.34", "Al -1.06 9.33 4.47", "Al 3.17 9.35 4.50", "Ir 1.05 10.82 4.71", "Ir 5.29 10.83 4.72", "Al -1.06 12.31 4.91", "Al 3.17 12.31 4.91", "Ir 5.29 13.78 5.14", "Ir 1.06 13.79 5.14", "Al 5.30 0.15 5.33", "Al 1.06 0.15 5.34", "Ir 7.41 1.63 5.57", "Ir 3.18 1.63 5.57", "Al 1.06 3.11 5.76", "Al 5.30 3.11 5.78", "Ir 3.17 4.59 5.99", "Ir 7.41 4.60 5.99", "Al 1.05 6.08 6.17", "Al 5.30 6.08 6.20", "Ir 3.18 7.56 6.39", "Ir -1.06 7.56 6.39", "Al 1.05 9.04 6.58", "Al 5.30 9.03 6.61", "Ir -1.06 10.52 6.80", "Ir 3.18 10.52 6.80", "Al 1.06 12.00 7.00", "Al 5.29 12.00 7.02", "Ir 3.17 13.49 7.21", "Ir -1.06 13.48 7.22", "Al 7.41 -0.15 7.44", "Al 3.17 -0.15 7.45", "Ir 5.29 1.32 7.64", "Ir 1.06 1.33 7.64", "Al 3.18 2.80 7.87", "Al 7.41 2.81 7.87", "Ir 1.06 4.29 8.06", "Ir 5.30 4.30 8.08", "Al 3.18 5.76 8.28", "Al 7.41 5.78 8.32", "Ir 1.06 7.26 8.45", "Ir 5.30 7.26 8.48", "Al 3.18 8.76 8.71", "Al -1.06 8.75 8.73", "Ir 1.06 10.23 8.87", "Ir 5.29 10.22 8.89", "Al 3.18 11.71 9.11", "Al -1.06 11.68 9.13", "Ir 1.06 13.18 9.28", "Ir 5.29 13.19 9.28", "Al 1.06 -0.46 9.55", "Al 5.29 -0.47 9.55", "Ir 7.41 1.02 9.71", "Ir 3.17 1.02 9.71", "Al 5.30 2.50 9.94", "Al 1.06 2.53 9.99", "Ir 3.19 3.97 10.14", "Ir 7.40 3.98 10.15", "Al 1.07 5.44 10.37", "Ir 3.22 6.95 10.50", "Al 5.31 5.50 10.54", "Ir -1.03 6.99 10.58", "Al 1.06 8.46 10.77", "Al 5.35 8.37 10.89", "Ir 3.18 9.95 10.95", "Ir -1.07 9.95 10.98", "Al 5.30 11.45 11.21", "Al 1.05 11.43 11.22", "Ir 3.17 12.91 11.36", "Ir -1.06 12.93 11.37", "Al 1.05 14.35 11.76", "Al 5.28 14.36 11.77", "Ir 5.28 0.74 11.78", "Ir 1.05 0.76 11.78", "Ir 5.28 3.56 12.18", "Al 7.42 2.09 12.22", "Ir 1.04 3.70 12.23", "Al 3.15 2.08 12.24", "Al 3.18 5.21 12.39", "Al 7.40 5.27 12.46", "Ir 1.16 6.71 12.54", "Al 3.27 8.01 12.79", "Ir 1.05 9.65 12.99", "Ir 5.21 9.71 13.01", "Ir -1.22 7.71 13.37", "Al 3.14 14.13 13.60", "Al -1.09 14.15 13.60", "Al 1.00 12.10 13.87", "Al 5.23 12.14 13.87", "Ir 5.21 5.64 13.91", "Ir 3.20 3.54 14.23", "Ir 7.34 3.52 14.23", "Al -1.10 10.12 14.24", "Al 3.12 10.19 14.32", "Ir 1.04 1.43 14.55", "Ir 5.26 1.40 14.57", "Al 0.98 7.92 14.79", "Al 5.20 7.98 14.82", "Ir 3.14 -0.71 14.98", "Ir 7.38 -0.70 14.99", "Al 3.02 5.97 15.09", "Al 7.43 5.93 15.16", "Al 1.03 3.89 15.43", "Ir -1.11 12.38 15.44", "Ir 3.13 12.41 15.46", "Al 5.26 3.82 15.62", "Ir 1.01 10.36 15.87", "Ir 5.24 10.37 15.88", "Al 3.14 1.72 15.95", "Al 7.38 1.71 15.95", "Ir 3.11 8.30 16.29", "Ir -1.11 8.31 16.29", "Al 1.02 -0.28 16.42", "Al 5.25 -0.28 16.44", "Ir 1.02 6.22 16.69", "Ir 5.24 6.24 16.71", "Al 1.01 12.75 16.88", "Al 5.25 12.76 16.88", "Ir 3.12 4.15 17.09", "Ir 7.38 4.15 17.11", "Al -1.11 10.67 17.32", "Al 3.12 10.67 17.33", "Ir 1.02 2.09 17.50", "Ir 5.26 2.08 17.52", "Al 5.24 8.61 17.74", "Al 1.01 8.60 17.74", "Ir 3.13 0.01 17.94", "Ir 7.37 0.01 17.94", "Al -1.11 6.53 18.13", "Al 3.13 6.53 18.14", "Ir -1.11 13.07 18.38", "Ir 3.13 13.06 18.39", "Al 5.25 4.46 18.54", "Al 1.02 4.45 18.55", "Ir 1.01 10.99 18.80", "Ir 5.24 10.99 18.80", "Al 3.13 2.39 18.95", "Al 7.37 2.39 18.97", "Ir -1.11 8.92 19.22", "Ir 3.13 8.92 19.24", "Al 1.02 0.33 19.40", "Al 5.25 0.32 19.41", "Ir 5.25 6.84 19.62", "Ir 1.01 6.85 19.63", "Al 1.01 13.37 19.84", "Al 5.24 13.36 19.86", "Ir 3.13 4.76 20.01", "Ir 7.37 4.77 20.03", "Al -1.11 11.30 20.29", "Al 3.13 11.30 20.30", "Ir 1.02 2.70 20.45", "Ir 5.25 2.70 20.45", "Al 5.24 9.23 20.70", "Al 1.01 9.23 20.71", "Ir 3.13 0.62 20.86", "Ir 7.37 0.62 20.87", "Al 3.13 7.15 21.11", "Al -1.10 7.15 21.12", "Ir -1.11 13.68 21.31", "Ir 3.13 13.67 21.32", "Al 5.25 5.08 21.51", "Al 1.02 5.08 21.52", "Ir 1.01 11.61 21.73", "Ir 5.24 11.60 21.75", "Al 3.14 3.02 21.93", "Al 7.37 3.01 21.94", "Ir -1.12 9.53 22.15", "Ir 3.14 9.53 22.16", "Al 1.01 0.93 22.37", "Al 5.26 0.94 22.37", "Ir 1.02 7.44 22.54", "Ir 5.24 7.47 22.56", "Al 3.12 -1.15 22.82", "Al 7.36 -1.15 22.83", "Ir 3.15 5.39 22.97", "Ir 7.37 5.37 22.97", "Al -1.12 11.98 23.30", "Al 3.12 11.97 23.31", "Ir 1.02 3.32 23.37", "Ir 5.25 3.33 23.38", "Al 1.00 9.87 23.63", "Ir 3.13 1.28 23.79", "Ir 7.37 1.31 23.82", "Al 5.23 9.80 23.82", "Al -1.17 7.75 24.09", "Al 3.24 7.71 24.16", "Ir 1.00 -0.73 24.27", "Ir 5.24 -0.72 24.27", "Al 1.06 5.71 24.43", "Al 5.28 5.77 24.47", "Ir 1.00 12.29 24.68", "Ir 5.22 12.26 24.70", "Al 3.15 3.50 24.94", "Al 7.36 3.57 25.01", "Ir -1.08 10.16 25.02", "Ir 3.06 10.14 25.02", "Ir 1.05 8.05 25.35", "Al 1.03 1.55 25.38", "Al 5.26 1.59 25.39", "Al 7.35 -0.46 25.65", "Al 3.12 -0.45 25.65", "Ir -0.98 5.98 25.88", "Ir 1.05 3.97 26.24", "Ir 5.21 4.03 26.26", "Al 2.99 5.67 26.46"]}, "notes_on_the_results": {"doubts": ["Few or none of the search's random starts led straight to this form, so a lower one may well exist."]}, "run_times": ["search for the boundary's low forms, on the learned potential NEP89 (in LAMMPS) and the learned potential PET-MAD, 4 runs: 1,226 to 1,711 s each on 16 vCPUs (AMD EPYC).", "r²SCAN relaxation of the bulk, in our DFT code (2 atoms): 16 s on 16 vCPUs (AMD EPYC).", "r²SCAN relaxation of one form of the boundary, with single points of it and of the perfect crystal, in our DFT code, 2 runs (240 to 244 atoms): 610 to 884 s each on 32 vCPUs (AMD EPYC).", "r²SCAN relaxation of one form of the boundary, with single points of it and of the perfect crystal, in our DFT code, 3 runs (122 to 128 atoms): 568 to 789 s each on 16 vCPUs (AMD EPYC).", "r²SCAN single points of the bicrystal and the perfect crystal, in our DFT code, in which at least one calculation stopped for want of memory, 2 runs: 1,250 to 2,141 s each on 32 vCPUs (AMD EPYC).", "r²SCAN single points of the bicrystal and the perfect crystal, in our DFT code, 2 runs (128 to 244 atoms): 1,102 to 2,512 s each on 32 vCPUs (AMD EPYC).", "search for the weakest cut, on the learned potential PET-MAD (244 atoms): 189 s on 16 vCPUs (AMD EPYC).", "r²SCAN relaxation and single point of the cleaved cell, in our DFT code, in which at least one calculation stopped for want of memory, 2 runs (244 atoms): 1,043 to 1,061 s each on 32 vCPUs (AMD EPYC).", "r²SCAN relaxation and single point of the cleaved cell, in our DFT code, 2 runs (244 atoms): 2,018 to 2,444 s each on 32 vCPUs (AMD EPYC).", "PBEsol relaxation of the bulk, in our DFT code (2 atoms): 14 s on 16 vCPUs (AMD EPYC).", "PBEsol single points of the bicrystal and the perfect crystal, in our DFT code (244 atoms): 1,557 s on 32 vCPUs (AMD EPYC).", "PBEsol single point of the cleaved cell, in our DFT code (244 atoms): 629 s on 32 vCPUs (AMD EPYC).", "RPBE relaxation of the bulk, in our DFT code (2 atoms): 12 s on 16 vCPUs (AMD EPYC).", "RPBE single points of the bicrystal and the perfect crystal, in our DFT code (244 atoms): 1,208 s on 32 vCPUs (AMD EPYC).", "RPBE single point of the cleaved cell, in our DFT code (244 atoms): 843 s on 32 vCPUs (AMD EPYC).", "r²SCAN single points of the bicrystal and the perfect crystal, in our DFT code (240 atoms): 167 s on one H100.", "search for the perfect crystal's weakest flat cut, on the learned potential PET-MAD (68 atoms): 49 s on 8 vCPUs (AMD EPYC).", "r²SCAN relaxation and single point of the cleaved cell, in our DFT code, 2 runs (68 atoms): 885 to 7,497 s each on 16 vCPUs (Intel Xeon)."]}